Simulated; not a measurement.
{"material": "amorphous Si₈₇Sc₁₃ oxide", "family": "silicate, aluminate and oxynitride glasses", "design": {"Al": 0, "Mg": 0, "Sr": 0, "La": 0, "Y": 0, "Sc": 13, "Ta": 0, "Ti": 0, "nitrogen": 0}, "nominal_atomic_percent": {"Si": 29.64, "Sc": 4.43, "O": 65.93}, "method": "One small cell of this glass, which a learned potential quenched from the melt. r²SCAN in the DFT code relaxed the atoms without spin, in a cell whose volume the potential had set, and HSE06 was run on the result. A gap lies between a cell's highest filled and lowest empty levels at Γ, so tail and defect states count. The formation energy is from the elements' crystals and O₂ and N₂ molecules, with no correction. The quench is many orders of magnitude faster than any real melt's, and the glass has no hydrogen or pores, so a deposited film may be denser or lighter. This composition may crystallise or unmix when it is really melted.", "check_against_measurements": "None of these values has been checked against measurements.", "atoms_in_the_cell": {"O": 53, "Sc": 2, "Si": 25}, "shows_crystalline_order": false, "formation_energy_ev_per_atom": -2.97, "r2scan_gap_ev": 5.188, "hse06_gap_ev": 6.576, "relaxation": {"converged": true, "steps": 7, "energy_change_ev": -0.059, "largest_force_left_ev_per_angstrom": 0.03}, "structure_from_the_learned_potential": {"cubic_cell_side_angstrom": 10.63, "positions_angstrom": {"O": [[5.867, 3.993, 1.468], [8.111, 7.01, 6.297], [1.579, 4.251, 6.771], [7.085, 10.114, 4.069], [0.942, 4.64, 4.363], [9.659, 0.335, 3.304], [5.934, 9.576, 8.702], [3.95, 0.52, 4.092], [9.042, 7.232, 1.486], [8.392, 3.728, 0.4], [6.515, 7.173, 2.333], [2.483, 0.823, 10.207], [0.146, 2.368, 5.519], [6.093, 6.031, 4.756], [9.326, 9.049, 5.006], [4.708, 8.764, 6.439], [4.715, 1.808, 8.971], [8.526, 10.117, 9.062], [6.133, 3.871, 9.598], [7.916, 5.111, 8.015], [7.734, 7.663, 8.72], [4.307, 5.567, 2.803], [9.959, 8.573, 7.481], [8.046, 4.435, 5.512], [3.479, 10.318, 8.048], [5.686, 6.476, 7.367], [2.617, 6.594, 5.087], [8.638, 6.63, 3.983], [1.61, 1.392, 3.094], [1.805, 4.199, 9.289], [3.857, 7.952, 9.042], [3.168, 4.258, 0.849], [0.535, 9.749, 9.439], [4.343, 7.475, 1.032], [7.1, 5.993, 0.131], [9.373, 4.796, 2.524], [4.046, 4.096, 7.875], [0.08, 6.826, 5.735], [6.372, 3.082, 7.169], [2.18, 6.477, 10.511], [0.426, 4.608, 0.673], [0.505, 6.811, 3.174], [2.357, 2.052, 7.899], [2.693, 2.701, 5.023], [2.42, 9.01, 0.419], [10.17, 2.369, 1.762], [3.957, 2.822, 2.805], [8.988, 2.804, 7.384], [4.576, 8.047, 3.764], [8.591, 0.912, 5.612], [10.374, 0.577, 7.478], [7.196, 8.719, 0.309], [0.529, 0.015, 1.223]], "Sc": [[4.508, 6.811, 5.658], [5.2, 9.765, 4.591]], "Si": [[4.521, 9.079, 8.045], [9.764, 3.84, 1.294], [4.325, 4.152, 1.992], [1.322, 3.46, 5.384], [3.213, 7.72, 10.536], [9.996, 9.929, 8.37], [9.593, 7.905, 6.081], [5.314, 3.212, 8.4], [7.215, 6.542, 7.727], [1.477, 10.233, 0.011], [4.901, 7.068, 2.505], [6.903, 4.384, 0.27], [7.465, 7.293, 1.046], [0.181, 1.037, 2.406], [3.265, 1.078, 8.805], [3.071, 1.803, 3.721], [1.138, 6.253, 4.613], [9.629, 6.377, 2.736], [8.617, 10.414, 4.434], [7.319, 9.079, 9.368], [2.47, 3.67, 7.956], [1.899, 4.904, 0.08], [7.814, 3.824, 7.018], [7.639, 5.919, 4.988], [9.712, 1.664, 6.495]]}}, "structure_relaxed_by_dft": {"cubic_cell_side_angstrom": 10.63, "positions_angstrom": {"O": [[5.9, 4.003, 1.487], [8.094, 7.007, 6.303], [1.593, 4.236, 6.758], [7.076, 10.077, 4.073], [0.897, 4.622, 4.376], [9.661, 0.313, 3.296], [5.968, 9.546, 8.684], [3.973, 0.546, 4.064], [9.042, 7.279, 1.531], [8.418, 3.718, 0.382], [6.504, 7.198, 2.343], [2.477, 0.83, 10.205], [0.145, 2.338, 5.518], [6.073, 6.059, 4.755], [9.33, 9.04, 4.992], [4.703, 8.772, 6.432], [4.72, 1.838, 9.013], [8.543, 10.097, 9.083], [6.128, 3.933, 9.611], [7.933, 5.107, 8.029], [7.766, 7.634, 8.747], [4.301, 5.568, 2.782], [9.942, 8.579, 7.468], [8.003, 4.446, 5.528], [3.53, 10.336, 8.063], [5.7, 6.487, 7.376], [2.607, 6.545, 5.107], [8.623, 6.611, 3.991], [1.612, 1.364, 3.071], [1.766, 4.206, 9.273], [3.866, 7.966, 9.047], [3.232, 4.284, 0.774], [0.566, 9.735, 9.402], [4.348, 7.478, 1.023], [7.143, 5.997, 0.178], [9.353, 4.815, 2.5], [4.031, 4.105, 7.911], [0.076, 6.811, 5.748], [6.357, 3.1, 7.198], [2.168, 6.489, 10.494], [0.473, 4.593, 0.721], [0.503, 6.802, 3.193], [2.379, 2.052, 7.903], [2.686, 2.694, 4.995], [2.421, 9.017, 0.426], [10.167, 2.379, 1.797], [3.917, 2.834, 2.758], [8.968, 2.791, 7.365], [4.529, 8.044, 3.75], [8.579, 0.891, 5.593], [10.357, 0.584, 7.482], [7.191, 8.718, 0.316], [0.493, 0.024, 1.176]], "Sc": [[4.496, 6.82, 5.667], [5.182, 9.77, 4.548]], "Si": [[4.542, 9.077, 8.045], [9.778, 3.841, 1.293], [4.342, 4.16, 1.959], [1.314, 3.439, 5.382], [3.212, 7.722, 10.534], [9.998, 9.92, 8.366], [9.582, 7.893, 6.071], [5.31, 3.241, 8.434], [7.223, 6.533, 7.748], [1.481, 10.238, 10.627], [4.896, 7.066, 2.502], [6.932, 4.393, 0.287], [7.476, 7.309, 1.072], [0.175, 1.025, 2.396], [3.286, 1.09, 8.824], [3.064, 1.807, 3.688], [1.127, 6.229, 4.625], [9.629, 6.385, 2.749], [8.612, 10.394, 4.415], [7.34, 9.056, 9.375], [2.465, 3.668, 7.963], [1.917, 4.907, 0.063], [7.8, 3.83, 7.029], [7.612, 5.926, 4.997], [9.686, 1.649, 6.48]]}}, "run_times": ["a learned potential's quench at 7 K/ps in LAMMPS, 4 melts to a run, 4 runs (399 to 402 atoms): 4,146 to 4,238 s each on 4 vCPUs (AMD EPYC).", "a learned potential's quench of 6 small cells in LAMMPS (82 atoms): 272 s on 4 vCPUs (AMD EPYC).", "r²SCAN relaxation, 6 runs (80 to 82 atoms): 15 to 47 s each on 16 vCPUs (AMD EPYC).", "r²SCAN single point, 6 runs (80 to 82 atoms): 7 to 16 s each on 16 vCPUs (AMD EPYC, Intel Xeon).", "HSE06 single point, 6 runs (80 to 82 atoms): 12 to 45 s each on 16 vCPUs (AMD EPYC, Intel Xeon)."]}